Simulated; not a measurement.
{"material": "I-4 Ni₃P(110) on R-3m RbHoS₂(10-14)", "family": "metals on semiconductors and insulators", "design": {"substrate": "RbHoS2", "film": "Ni3P", "fit": 1}, "method": "One abrupt interface between two stoichiometric slabs in vacuum, at 0 K, with the film strained to the substrate. Indices are on the axes of each space group's standard setting. Each crystal was relaxed beforehand in r²SCAN+rVV10 in VASP. The learned potential PET-MAD ranked its faces and endings, and with D3 chose the arrangement, and but for magnetic metals and some other magnets set the film's thinning and inner displacements and each slab's far face, which DFT holds as they are. r²SCAN+rVV10 in our DFT code (PAW, 480 eV, dipole correction) relaxed up to 6 Å on each side of the interface, and the same atoms of each slab alone, for up to three pairs of endings. The values are those of the pair with the highest work of separation less the cost of its two cuts, which is the potential's less what the bare slabs gain in DFT. Band edges are those of the unstrained bulk crystals in HSE06, plus any spin–orbit shift from r²SCAN in VASP, lined up by the atoms' potentials in each slab's middle, and followed to the interface along any field there.", "check_against_measurements": {"summary": "The barriers were compared with published measurements on 249 pairs, whatever face was measured and with a pair's two barriers related by its measured gap, and were 0.45 eV off for electrons and 0.53 for holes (root mean square), with the largest misses on wide gaps. Their differences between two substrates under one metal beat predicting none, though for electrons only narrowly without the gaps of over 5 eV, but those between two metals on one substrate didn't: they were 0.44 eV off against 0.38, though 70% of those measured at 0.2 eV or more had the right sign. The works were compared with those of 62 pairs, mostly from liquid drops on ceramics or glass and then raised by 28% (the median by which the solid metals' calculated surface energies exceed their liquids' measured surface tensions), and were 0.76 J/m² too high on average, most of all on nitrides, SiC and diamond, and their differences were worse than predicting none (1.04 against 0.54 J/m²). The dipole is unchecked. Where two metals' barriers were calculated to differ by 0.65 eV or more, the measured difference was typically a third of that, so a ranking of metals is the calculation's, and may not hold in real contacts. The 25 electron barriers that were calculated at 0.6 eV or less, with 1.5 eV or more for holes, were 0.5 eV too low on average. About a fifth of the library was added after this comparison: most of its magnets, ordered alloys and semimetals, every crystal of over 24 atoms, and those with Pr, Nd or a noble gas. Eleven electron barriers with those metals, seven of them Cr's, were then 0.77 eV off, or 0.43 without Cr on BN, which was 2.2 eV too low. Three more were stopped unfinished.", "properties": {"electron barrier": {"bar": "missed, with an error in a change of substrate of 0.63 eV, against a bar of 0.40 and 1.31 for predicting no change", "least_change_taken_as_resolved": "0.65 eV"}, "hole barrier": {"bar": "missed, with an error in a change of substrate of 0.80 eV, against a bar of 0.40 and 1.71 for predicting no change", "least_change_taken_as_resolved": "0.8 eV"}}, "failed": {"a barrier's change between two metals on one substrate": "an error of 0.44 eV, against a bar of 0.40 and 0.38 for predicting no change", "work of separation": "an error in a change of 1.04 J/m², against a bar of 0.45 and 0.54 for predicting no change"}}, "known_limit": "Against measurements of liquid metals on crystals with a gap, this method's works of separation did worse than predicting no change. They are those of ideal, clean faces, and can be many times the measured ones, above all on diamond, SiC and nitrides. Where our DFT code holds a lanthanide's 4f shell in the core, it uses pslibrary's PAW files with an added f projector. That projector was set by agreement with VASP, so a repeat in VASP isn't wholly independent.", "warnings": ["The 4f electrons of Ho are held in the core, as for a trivalent atom, by pslibrary's PAW files with an added f projector that was set by agreement with VASP.", "Nothing tests how far the two crystals would react in time, or whether this interface could be grown. Other faces, endings or oxygen contents can give very different values."], "substrate": {"formula": "RbHoS2", "space_group": "R-3m", "lattice_lengths_A": [4.022, 4.022, 22.815], "face": "(10-14)", "cells_in_the_ending": 1, "outer_planes_before_relaxing": "RbHoS, S at 0.5 Å, RbHoS at 3.1 Å", "on_the_relaxed_bare_face": "each element's outermost atom lies at a depth of 0.0 Å for Rb, 0.1 Å for S and 0.5 Å for Ho", "hse06_gap_eV": 3.16, "r2scan_rvv10_gap_without_spin_orbit_coupling_eV": 2.62, "spin_orbit_coupling_included": true, "bare_ionisation_energy_eV": 5.15, "bare_electron_affinity_eV": 1.99}, "film": {"formula": "Ni3P", "space_group": "I-4", "lattice_lengths_A": [8.844, 8.844, 4.317], "face": "(110)", "cells_in_the_ending": 1, "outer_planes_before_relaxing": "Ni₂, NiP at 0.4 Å, P at 1.0 Å, Ni at 1.3 Å", "on_the_relaxed_bare_face": "each element's outermost atom lies at a depth of 0.0 Å for Ni and 0.2 Å for P", "note": "The lattice lengths are the unstrained crystal's, and the bare levels the strained film's.", "bare_work_function_eV": 4.86}, "fit": "4 cells of Ni₃P(110) on 3 of RbHoS₂(10-14), with [001] along [20-2-1], in 107.5 Å² and 212 atoms; the film is strained by +3.2% and −3.5% in the plane and +0.2% along its normal", "values": {"electron_barrier_eV": 1.19, "hole_barrier_eV": 1.96, "work_of_separation_J_per_m2": 0.96, "shortest_distance_across_A": 2.24, "interface_dipole_eV": 1.68}, "standard_errors": {}, "definitions": {"electron_barrier_eV": "The substrate's conduction edge less the Fermi level.", "hole_barrier_eV": "The Fermi level less the substrate's valence edge.", "work_of_separation_J_per_m2": "The energy to part the interface into two relaxed slabs, with the film still strained.", "shortest_distance_across_A": "The shortest distance between an atom of the substrate and one of the film.", "interface_dipole_eV": "How far joining raises the film's levels against the substrate's, from where a common vacuum level puts them."}, "search": ["the learned potential PET-MAD, with D3's dispersion, relaxed 32 placings, and has a work of separation of 1.05 J/m² for this one", "RbHoS₂ ends, before relaxing and in one cell of its face, in RbHoS, S at 0.5 Å, RbHoS at 3.1 Å", "Ni₃P ends, before relaxing and in one cell of its face, in Ni₂, NiP at 0.4 Å, P at 1.0 Å, Ni at 1.3 Å", "the potential has no spin, and was given Y in place of Ho"], "other_endings": [], "bonding": "shortest distance across 2.24 Å (Ni–S, the film's atom first); contacts within 1.17 times their covalent radii and 0.7 Å of both atoms' shortest: Ni–S 5.6 per nm² at 2.24–2.47 Å, Ni–Ho 2.8 per nm² at 2.68–2.80 Å, Ni–Rb 2.8 per nm² at 2.87–3.02 Å, P–Ho 1.9 per nm² at 3.27–3.28 Å, P–Rb 3.7 per nm² at 3.37–3.65 Å", "structure": {"cell_A": [[0.0, 8.911, 0.0], [-12.067, 0.0, 0.0], [0.0, 0.0, 44.8]], "symbols": "S Rb Ho S S Rb Ho S S Rb Ho S S Rb Ho S S Rb Ho S S Rb Ho S S Rb Ho S S Rb Ho S S Rb Ho S S Rb Ho S S Rb Ho S S Rb Ho S S Rb Ho S S Rb Ho S S Rb Ho S S Rb Ho S S Rb Ho S S Rb Ho S S Rb Ho S S Rb Ho S S Rb Ho S Ni Ni P Ni P Ni Ni Ni Ni Ni Ni P Ni P Ni Ni Ni Ni P Ni P Ni Ni Ni Ni Ni Ni P Ni P Ni Ni Ni Ni P Ni P Ni Ni Ni Ni Ni Ni P Ni P Ni Ni Ni Ni P Ni P Ni Ni Ni Ni Ni Ni P Ni P Ni Ni Ni Ni P Ni P Ni Ni Ni Ni Ni Ni P Ni P Ni Ni Ni Ni P Ni P Ni Ni Ni Ni Ni Ni P Ni P Ni Ni Ni Ni P Ni P Ni Ni Ni Ni Ni Ni P Ni P Ni Ni Ni Ni P Ni P Ni Ni Ni Ni Ni Ni P Ni P Ni Ni", "substrate_atoms": 84, "positions_from_the_learned_potential_A": [[-6.03, 0.57, 6.7], [-4.02, 6.81, 6.65], [-4.02, 2.3, 7.14], [-6.03, 4.21, 7.12], [-4.02, 2.39, 9.78], [-6.03, 8.68, 9.88], [-6.03, 4.3, 9.89], [-4.02, 6.14, 10.1], [-6.03, 4.25, 12.67], [-4.02, 1.65, 12.9], [-4.02, 6.1, 12.9], [-6.03, 7.96, 13.13], [-4.02, 6.06, 15.64], [-6.03, 3.46, 15.87], [-6.03, 7.92, 15.87], [-4.02, 0.86, 16.1], [-6.03, 7.88, 18.62], [-4.02, 5.28, 18.84], [-4.02, 0.82, 18.84], [-6.03, 2.68, 19.07], [-4.02, 0.77, 21.6], [-6.03, 7.08, 21.84], [-6.02, 2.63, 21.86], [-4.03, 4.49, 22.1], [-6.01, 2.61, 24.7], [-8.05, 8.87, 24.62], [-4.02, 4.56, 24.89], [-6.06, 6.36, 25.04], [-2.01, 0.57, 6.7], [-12.06, 6.81, 6.65], [-0.0, 2.3, 7.14], [-2.01, 4.21, 7.12], [-12.07, 2.39, 9.78], [-2.01, 8.68, 9.88], [-2.01, 4.3, 9.89], [-0.0, 6.14, 10.1], [-2.01, 4.25, 12.67], [-0.0, 1.65, 12.9], [-0.0, 6.1, 12.9], [-2.01, 7.96, 13.13], [-0.0, 6.06, 15.64], [-2.01, 3.46, 15.87], [-2.01, 7.92, 15.87], [-0.0, 0.86, 16.1], [-2.01, 7.88, 18.62], [-0.0, 5.28, 18.84], [-0.0, 0.82, 18.84], [-2.01, 2.68, 19.07], [-0.01, 0.75, 21.59], [-2.01, 7.07, 21.76], [-2.01, 2.63, 21.86], [-12.06, 4.47, 22.07], [-2.0, 2.62, 24.65], [-4.06, 0.1, 24.71], [-0.02, 4.49, 24.85], [-2.01, 6.43, 24.84], [-10.05, 0.57, 6.7], [-8.04, 6.81, 6.65], [-8.05, 2.3, 7.14], [-10.06, 4.21, 7.12], [-8.04, 2.39, 9.78], [-10.05, 8.68, 9.88], [-10.06, 4.3, 9.89], [-8.05, 6.14, 10.1], [-10.06, 4.25, 12.67], [-8.04, 1.65, 12.9], [-8.04, 6.1, 12.9], [-10.06, 7.96, 13.13], [-8.04, 6.06, 15.64], [-10.06, 3.46, 15.87], [-10.06, 7.92, 15.87], [-8.04, 0.86, 16.1], [-10.06, 7.88, 18.62], [-8.04, 5.28, 18.84], [-8.04, 0.82, 18.84], [-10.06, 2.68, 19.07], [-8.04, 0.76, 21.59], [-10.06, 7.06, 21.78], [-10.07, 2.6, 21.86], [-8.05, 4.46, 22.06], [-10.09, 2.49, 24.68], [-12.03, 8.88, 24.67], [-8.08, 4.41, 24.79], [-10.06, 6.25, 24.87], [-11.67, 7.14, 38.15], [-9.37, 8.17, 38.0], [-11.12, 0.47, 37.98], [-7.22, 6.99, 37.8], [-7.66, 4.83, 37.43], [-9.5, 6.03, 37.03], [-11.98, 5.97, 36.07], [-10.82, 8.17, 35.98], [-8.46, 8.17, 35.62], [-7.33, 5.95, 35.5], [-9.84, 6.04, 34.63], [-11.69, 0.31, 34.32], [-12.04, 6.95, 33.75], [-8.21, 4.94, 33.73], [-9.98, 8.19, 33.41], [-7.67, 7.19, 33.37], [-11.66, 0.52, 32.04], [-9.37, 5.96, 32.03], [-11.12, 7.18, 31.66], [-7.29, 4.7, 31.65], [-7.65, 6.98, 31.12], [-9.48, 8.25, 30.76], [-12.0, 8.19, 29.92], [-10.89, 5.95, 29.73], [-8.57, 5.91, 29.49], [-7.27, 8.12, 29.34], [-9.92, 8.38, 28.34], [-11.74, 7.06, 28.0], [-0.09, 0.31, 27.65], [-8.28, 7.15, 27.66], [-10.02, 6.03, 27.12], [-7.74, 4.94, 27.41], [-5.63, 0.46, 38.15], [-3.34, 1.49, 38.0], [-5.08, 2.69, 37.98], [-1.18, 0.3, 37.8], [-1.63, 7.06, 37.43], [-3.46, 8.26, 37.03], [-5.95, 8.2, 36.07], [-4.79, 1.48, 35.98], [-2.43, 1.48, 35.62], [-1.3, 8.18, 35.5], [-3.81, 8.27, 34.63], [-5.66, 2.54, 34.32], [-6.01, 0.27, 33.75], [-2.18, 7.17, 33.73], [-3.95, 1.51, 33.41], [-1.63, 0.51, 33.37], [-5.64, 2.7, 32.02], [-3.33, 8.22, 32.03], [-5.1, 0.49, 31.65], [-1.26, 6.97, 31.66], [-1.61, 0.34, 31.08], [-3.47, 1.59, 30.78], [-6.0, 1.49, 29.82], [-4.82, 8.16, 29.81], [-2.44, 8.12, 29.44], [-1.39, 1.56, 29.27], [-3.88, 1.51, 28.39], [-5.67, 0.32, 27.94], [-6.15, 2.53, 27.15], [-2.22, 0.38, 27.53], [-3.95, 8.06, 27.5], [-1.69, 6.93, 27.04], [-11.67, 2.68, 38.15], [-9.37, 3.72, 38.0], [-11.12, 4.92, 37.98], [-7.22, 2.53, 37.8], [-7.66, 0.37, 37.43], [-9.5, 1.58, 37.03], [-11.98, 1.52, 36.07], [-10.82, 3.71, 35.98], [-8.46, 3.71, 35.62], [-7.33, 1.49, 35.5], [-9.84, 1.58, 34.63], [-11.69, 4.77, 34.32], [-12.04, 2.49, 33.75], [-8.21, 0.49, 33.73], [-9.98, 3.74, 33.41], [-7.67, 2.74, 33.37], [-11.65, 4.99, 32.04], [-9.38, 1.5, 32.03], [-11.13, 2.72, 31.67], [-7.29, 0.27, 31.65], [-7.66, 2.51, 31.11], [-9.49, 3.79, 30.79], [-12.02, 3.74, 29.93], [-10.92, 1.5, 29.74], [-8.6, 1.47, 29.48], [-7.29, 3.64, 29.32], [-9.91, 3.87, 28.4], [-11.75, 2.59, 27.99], [-0.07, 4.74, 27.63], [-8.28, 2.69, 27.58], [-10.06, 1.66, 27.03], [-7.75, 0.51, 27.43], [-5.63, 4.91, 38.15], [-3.34, 5.94, 38.0], [-5.08, 7.15, 37.98], [-1.18, 4.76, 37.8], [-1.63, 2.6, 37.43], [-3.46, 3.81, 37.03], [-5.95, 3.74, 36.07], [-4.79, 5.94, 35.98], [-2.43, 5.94, 35.62], [-1.3, 3.72, 35.5], [-3.81, 3.81, 34.63], [-5.66, 7.0, 34.32], [-6.01, 4.72, 33.75], [-2.18, 2.71, 33.73], [-3.95, 5.97, 33.41], [-1.63, 4.97, 33.37], [-5.63, 7.19, 32.03], [-3.33, 3.75, 32.04], [-5.1, 4.94, 31.67], [-1.27, 2.49, 31.66], [-1.61, 4.79, 31.11], [-3.46, 6.05, 30.81], [-5.99, 5.94, 29.86], [-4.83, 3.69, 29.84], [-2.47, 3.67, 29.48], [-1.35, 5.99, 29.31], [-3.86, 5.94, 28.44], [-5.66, 4.72, 28.03], [-6.14, 6.88, 27.29], [-2.2, 4.81, 27.59], [-3.94, 3.62, 27.47], [-1.67, 2.55, 26.96]], "relaxed_positions_A": [[-6.03, 0.57, 6.7], [-4.02, 6.81, 6.65], [-4.02, 2.3, 7.14], [-6.03, 4.21, 7.12], [-4.02, 2.39, 9.78], [-6.03, 8.68, 9.88], [-6.03, 4.3, 9.89], [-4.02, 6.14, 10.1], [-6.03, 4.25, 12.67], [-4.02, 1.65, 12.9], [-4.02, 6.1, 12.9], [-6.03, 7.96, 13.13], [-4.02, 6.06, 15.64], [-6.03, 3.46, 15.87], [-6.03, 7.92, 15.87], [-4.02, 0.86, 16.1], [-6.03, 7.88, 18.62], [-4.02, 5.28, 18.84], [-4.02, 0.82, 18.84], [-6.03, 2.68, 19.07], [-4.02, 0.78, 21.57], [-6.02, 7.07, 21.83], [-6.02, 2.63, 21.84], [-4.02, 4.47, 22.08], [-6.0, 2.6, 24.66], [-8.06, 8.84, 24.61], [-4.01, 4.53, 24.85], [-6.04, 6.32, 25.02], [-2.01, 0.57, 6.7], [-12.06, 6.81, 6.65], [-0.0, 2.3, 7.14], [-2.01, 4.21, 7.12], [-12.07, 2.39, 9.78], [-2.01, 8.68, 9.88], [-2.01, 4.3, 9.89], [-0.0, 6.14, 10.1], [-2.01, 4.25, 12.67], [0.0, 1.65, 12.9], [0.0, 6.1, 12.9], [-2.01, 7.96, 13.13], [0.0, 6.06, 15.64], [-2.01, 3.46, 15.87], [-2.01, 7.92, 15.87], [0.0, 0.86, 16.1], [-2.01, 7.88, 18.62], [0.0, 5.28, 18.84], [0.0, 0.82, 18.84], [-2.01, 2.68, 19.07], [-0.0, 0.77, 21.56], [-2.01, 7.07, 21.74], [-2.0, 2.63, 21.84], [-12.05, 4.45, 22.07], [-1.99, 2.6, 24.6], [-4.06, 0.08, 24.69], [-0.01, 4.45, 24.84], [-1.98, 6.38, 24.81], [-10.05, 0.57, 6.7], [-8.04, 6.81, 6.65], [-8.05, 2.3, 7.14], [-10.06, 4.21, 7.12], [-8.04, 2.39, 9.78], [-10.05, 8.68, 9.88], [-10.06, 4.3, 9.89], [-8.05, 6.14, 10.1], [-10.06, 4.25, 12.67], [-8.04, 1.65, 12.9], [-8.04, 6.1, 12.9], [-10.06, 7.96, 13.13], [-8.04, 6.06, 15.64], [-10.06, 3.46, 15.87], [-10.06, 7.92, 15.87], [-8.04, 0.86, 16.1], [-10.06, 7.88, 18.62], [-8.04, 5.28, 18.84], [-8.04, 0.82, 18.84], [-10.06, 2.68, 19.07], [-8.04, 0.77, 21.56], [-10.06, 7.06, 21.78], [-10.07, 2.6, 21.83], [-8.04, 4.45, 22.07], [-10.09, 2.48, 24.64], [-12.03, 8.85, 24.65], [-8.07, 4.37, 24.78], [-10.05, 6.2, 24.86], [-11.67, 7.13, 38.16], [-9.38, 8.16, 38.0], [-11.12, 0.46, 37.98], [-7.22, 6.98, 37.81], [-7.67, 4.82, 37.43], [-9.5, 6.03, 37.04], [-11.99, 5.96, 36.08], [-10.83, 8.16, 35.99], [-8.47, 8.16, 35.63], [-7.34, 5.94, 35.51], [-9.85, 6.03, 34.63], [-11.7, 0.3, 34.33], [-12.05, 6.94, 33.75], [-8.22, 4.93, 33.74], [-9.99, 8.19, 33.42], [-7.67, 7.19, 33.38], [-11.66, 0.51, 32.03], [-9.36, 5.95, 32.02], [-11.12, 7.17, 31.65], [-7.29, 4.7, 31.64], [-7.66, 6.99, 31.11], [-9.5, 8.25, 30.73], [-12.01, 8.19, 29.9], [-10.9, 5.94, 29.72], [-8.57, 5.91, 29.48], [-7.27, 8.12, 29.31], [-9.94, 8.4, 28.31], [-11.75, 7.05, 27.98], [-0.09, 0.32, 27.65], [-8.3, 7.15, 27.65], [-10.03, 6.02, 27.09], [-7.77, 4.92, 27.39], [-5.64, 0.45, 38.16], [-3.35, 1.48, 38.0], [-5.09, 2.69, 37.98], [-1.19, 0.29, 37.81], [-1.63, 7.05, 37.43], [-3.47, 8.25, 37.04], [-5.95, 8.19, 36.08], [-4.79, 1.47, 35.99], [-2.43, 1.47, 35.63], [-1.3, 8.17, 35.51], [-3.81, 8.26, 34.63], [-5.66, 2.53, 34.33], [-6.02, 0.26, 33.75], [-2.18, 7.16, 33.74], [-3.95, 1.5, 33.42], [-1.64, 0.5, 33.38], [-5.63, 2.7, 32.02], [-3.32, 8.21, 32.02], [-5.1, 0.48, 31.64], [-1.25, 6.96, 31.66], [-1.61, 0.34, 31.06], [-3.48, 1.59, 30.75], [-6.0, 1.48, 29.83], [-4.81, 8.17, 29.81], [-2.44, 8.15, 29.41], [-1.41, 1.58, 29.24], [-3.89, 1.52, 28.33], [-5.68, 0.33, 27.93], [-6.17, 2.58, 27.12], [-2.22, 0.37, 27.49], [-3.97, 8.07, 27.48], [-1.69, 6.91, 27.02], [-11.67, 2.67, 38.16], [-9.38, 3.71, 38.0], [-11.12, 4.91, 37.98], [-7.22, 2.52, 37.81], [-7.67, 0.36, 37.43], [-9.5, 1.57, 37.04], [-11.99, 1.51, 36.08], [-10.83, 3.7, 35.99], [-8.47, 3.7, 35.63], [-7.34, 1.48, 35.51], [-9.85, 1.57, 34.63], [-11.7, 4.76, 34.33], [-12.05, 2.48, 33.75], [-8.22, 0.48, 33.74], [-9.99, 3.73, 33.42], [-7.67, 2.73, 33.38], [-11.65, 4.98, 32.04], [-9.37, 1.49, 32.02], [-11.13, 2.71, 31.66], [-7.29, 0.26, 31.64], [-7.66, 2.52, 31.1], [-9.5, 3.79, 30.76], [-12.02, 3.73, 29.91], [-10.93, 1.5, 29.72], [-8.59, 1.46, 29.47], [-7.29, 3.64, 29.3], [-9.93, 3.86, 28.38], [-11.76, 2.59, 27.96], [-0.08, 4.74, 27.62], [-8.29, 2.67, 27.58], [-10.07, 1.68, 26.96], [-7.76, 0.5, 27.4], [-5.64, 4.9, 38.16], [-3.35, 5.94, 38.0], [-5.09, 7.14, 37.98], [-1.19, 4.75, 37.81], [-1.63, 2.59, 37.43], [-3.47, 3.8, 37.04], [-5.95, 3.74, 36.08], [-4.79, 5.93, 35.99], [-2.43, 5.93, 35.63], [-1.3, 3.71, 35.51], [-3.81, 3.8, 34.63], [-5.66, 6.99, 34.33], [-6.02, 4.71, 33.75], [-2.18, 2.7, 33.74], [-3.95, 5.96, 33.42], [-1.64, 4.96, 33.38], [-5.63, 7.18, 32.03], [-3.32, 3.74, 32.03], [-5.1, 4.94, 31.66], [-1.27, 2.48, 31.65], [-1.61, 4.8, 31.1], [-3.47, 6.05, 30.79], [-5.99, 5.95, 29.85], [-4.84, 3.69, 29.83], [-2.48, 3.69, 29.47], [-1.37, 6.01, 29.3], [-3.88, 5.95, 28.41], [-5.68, 4.74, 28.0], [-6.16, 6.89, 27.27], [-2.21, 4.8, 27.57], [-3.96, 3.65, 27.44], [-1.68, 2.56, 26.93]], "largest_force_eV_per_A": 0.024}, "run_times": ["structure search with the learned potential PET-MAD and D3 (212 atoms): 405 s on 16 vCPUs (AMD EPYC).", "r²SCAN+rVV10 potentials and edges of a bulk crystal in our DFT code (4 atoms): 5 s on 16 vCPUs (AMD EPYC).", "HSE06 band edges of a bulk crystal in our DFT code (4 atoms): 28 s on 16 vCPUs (Intel Xeon).", "r²SCAN+rVV10 relaxation of a slab in our DFT code, 3 runs (84 to 212 atoms): 177 to 628 s each on 16 vCPUs (Intel Xeon).", "r²SCAN+rVV10 single point of a slab in our DFT code (212 atoms): 613 s on 60 vCPUs (AMD EPYC).", "r²SCAN+rVV10 single point of a slab in our DFT code, 2 runs (84 to 128 atoms): 120 to 472 s each on 16 vCPUs (Intel Xeon)."]}